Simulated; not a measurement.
{"formula": "Sc10Ge4N3", "space_group": "I4/mmm", "property": "Bader charges", "method": {"name": "r²SCAN, with Bader's analysis of the density", "program": "our DFT code", "known_error": "In our tests on over 100 crystals, our DFT code's and VASP's mean charges of an element differed by 0.01 e in the median, and by about 0.3 e at most, in perchlorates, where our DFT code's match a calculation with all the electrons."}, "notes": ["Sites are numbered by element in the order of the structure's list, and are given only where an element's atoms differ by 0.05 e or more.", "A Bader charge is not an oxidation state: in a salt it's usually smaller, and in an alloy it also counts how the atoms share the space.", "Our own script averages the atoms' charges, and gives any maximum of the density on a bond between two like atoms of a non-metal or metalloid to those atoms.", "Electrons between the atoms, as in an electride, count as an atom's unless the density has a maximum there."], "structure": {"cell": {"a": 4.313, "c": 31.459}, "sites": [["Sc", "4c", 0, 0.5, 0], ["Sc", "4e", 0, 0, 0.0693], ["Sc", "4e", 0, 0, 0.2113], ["Sc", "8g", 0, 0.5, 0.1385], ["Ge", "4e", 0, 0, 0.2998], ["Ge", "4e", 0, 0, 0.4313], ["N", "2a", 0, 0, 0], ["N", "4e", 0, 0, 0.1392]], "relaxed_in": "r²SCAN", "starting_structure": "a guess, made by putting other elements into a known structure and scaling its cell"}, "values": {"mean_charges_e": {"Sc": 1.51, "Ge": -2.24, "N": -2.05}, "charges_of_unlike_sites_e": {"Sc1": 1.47, "Sc2": 1.46, "Sc3": 1.59, "Sc4": 1.51, "Ge1": -2.18, "Ge2": -2.3}, "mean_basin_volumes_Å3": {"Sc": 11.5, "Ge": 34.3, "N": 13.6}}, "ground_state": {"method": "r²SCAN", "program": "our DFT code", "energy_above_hull_meV_per_atom": 90, "magnetic_order": "none"}, "run_times": {"this_property": ["Our DFT code, r²SCAN single point with Bader charges (17 atoms, 288 k-points): 34 s on 4 vCPUs (AMD EPYC)."]}}